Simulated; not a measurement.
{"title": "P dissolved in Ti₅Si₃, between its sites and at its vacancies", "series": ["Light impurities in Ti₅Si₃, at Si vacancies", "Light impurities in Ti₅Si₃, at Ti vacancies", "Light impurities in Ti₅Si₃, between the sites", "P in silicides, at vacancies", "P in silicides, between the sites"], "method": "Plane-wave PAW DFT in VASP 6.6.1, in a neutral periodic cell of the ideal crystal, of fixed size, with no spin–orbit coupling. The supercells have no spin, though PBEsol tested the guest's main structures for a moment. The learned potentials PET-OMat-S 1.0 and PET-MAD-S 1.6 proposed structures and shaped the optimiser's steps, and give none of the values. r²SCAN relaxed them with quicker settings: a coarse 2×2×2 k-mesh, a smearing of 0.2 eV, a cutoff of 400 eV, and softer PAW datasets, some with fewer semicore shells. Those also gave the guest's force constants, by central differences with the host held still. Its final energies are single points at 500 eV, with the recommended or harder datasets, on a 5×5×4 mesh in the coarse mesh's density (Harris's energy), extrapolated from a smearing of 0.1 eV to none. For those each structure was given any symmetry that it had within 0.1 Å, and stretched to those datasets' lattice, which was relaxed at 800 eV. r²SCAN+rVV10, PBEsol and RPBE gave single points at those structures on the coarse mesh, stretched to each one's own lattice (for r²SCAN+rVV10 only to first order, by the pressure), and take r²SCAN's correction for the mesh and its force constants. Each relaxed its own gases and elements.", "search": "Each potential relaxed the guest from starts all over the crystal and within 2.8 Å of each vacancy, and shook the lowest forms. Forms with a neighbour of another element in the vacancy, and the guest at that neighbour's site, were also sought. r²SCAN screened the unlike low ones by single points, and relaxed the likeliest. A lower form can be missed, and the guest meets no other defect or guest. Twenty random cases were searched again, harder and from another seed but with the same potentials. They gave no lower interstitial, and one trap that was 0.04 eV lower. ", "definitions": "A solution energy is that of putting one guest atom in the crystal, in the lowest form found, and is positive where that costs energy. It's static unless it has the zero-point energies, of the guest and the gas alone. At a vacancy the guest may take the empty site or lie beside it, and the removed atom joins its own pure element (diamond-cubic Si; hexagonal close-packed Ti), so those energies are lower in a crystal that is poor in that element, and the sites are not for one equilibrium. A binding energy is that gained when an interstitial guest meets a vacancy that is already there. A solubility is the guests per host atom in equilibrium with 1 bar of each named gas, for an ideal gas and guests that don't meet. Above about −2 it only says how far the guest's activity must fall for the solution to be dilute, and any compound that the guest forms with the host would cap it. Values at a temperature count the guest's own harmonic vibrations and its equivalent places, but not the host's vibrations, expansion, melting or changes of phase, which can be worth a decade or two. A relaxation volume is the defect's swelling of the crystal at a fixed shape: the rise in the cell's pressure times its volume, over the bulk modulus for an even scaling of the perfect crystal. A free crystal's can differ much where the crystal is anisotropic or its atoms shift under pressure, and a small one even in sign. The strain energy is roughly what the even swelling would release, and hasn't been taken off.", "known_errors": "We found no sound measurement for this sort of guest and host, so these values are unchecked. In tests, a still finer mesh moved solution and binding energies by up to 0.07 eV (6%) in eight cases, harder datasets at 600 eV by up to 0.04 eV (1%) in six, and a self-consistent density moved five solution energies by up to 0.03 eV (1%). Seventeen metals' vacancies were within 3% of a second program's. The fine mesh's own correction can be 0.6 eV (20 to 60%), so the other methods, which borrow it, aren't wholly independent. The cell's size wasn't tested. Relaxation volumes come from the coarse mesh, and were up to 12% off for five interstitials, and probably about 20% for copper's vacancy, though one doubtful test gave 50%.", "host": {"name": "Ti₅Si₃", "structure": "Mn₅Si₃ type", "space_group": "P6_3/mcm (193)", "r²SCAN lattice constants, Å": [7.452, 7.452, 5.116], "r²SCAN bulk modulus, under a uniform stretch with no relaxation, GPa": 154, "supercell": "144 sites, about 13 Å or more from their images", "formation energy, eV per atom": {"r²SCAN": -0.81, "r²SCAN+rVV10": -0.82, "PBEsol": -0.83, "RPBE": -0.75}, "r²SCAN mean Bader charges, e": {"Ti": 1.12, "Si": -1.87}}, "forms": {"as an interstitial": {"solution energy, eV": {"from P₂ gas": {"static": {"r²SCAN": -3.29, "r²SCAN+rVV10": -3.52, "PBEsol": -3.64, "RPBE": -2.8}, "with zero-point energies": {"r²SCAN": -3.25, "r²SCAN+rVV10": -3.47, "PBEsol": -3.59, "RPBE": -2.76}}, "from PH₃, leaving H₂": {"static": {"r²SCAN": -2.32, "r²SCAN+rVV10": -2.54, "PBEsol": -2.57, "RPBE": -2.0}, "with zero-point energies": {"r²SCAN": -2.49, "r²SCAN+rVV10": -2.71, "PBEsol": -2.73, "RPBE": -2.16}}}, "agreement": "r²SCAN, r²SCAN+rVV10, PBEsol and RPBE put the static solution energy from P₂ gas from -3.64 to -2.80 eV, a spread of 26% of r²SCAN's value.", "log₁₀ of the solubility in this form": {"under P₂": {"100 °C": {"r²SCAN": 38.2, "r²SCAN+rVV10": 41.2, "PBEsol": 42.8, "RPBE": 31.6}, "400 °C": {"r²SCAN": 18.6, "r²SCAN+rVV10": 20.3, "PBEsol": 21.2, "RPBE": 14.9}, "800 °C": {"r²SCAN": 9.6, "r²SCAN+rVV10": 10.6, "PBEsol": 11.2, "RPBE": 7.3}}, "under PH₃ and H₂": {"100 °C": {"r²SCAN": 31.9, "r²SCAN+rVV10": 34.9, "PBEsol": 35.1, "RPBE": 27.4}, "400 °C": {"r²SCAN": 17.5, "r²SCAN+rVV10": 19.2, "PBEsol": 19.3, "RPBE": 15.0}, "800 °C": {"r²SCAN": 11.0, "r²SCAN+rVV10": 12.0, "PBEsol": 12.1, "RPBE": 9.4}}}, "r²SCAN's lowest form": {"form": "The guest lies 2.26 Å from the nearest site, which is one of Ti.", "guest's nearest atoms' distances, Å": {"Ti": [2.37, 2.37, 2.37, 2.37, 2.37, 2.37]}, "guest's Bader charge, e": -1.65, "guest's Bader volume, Å³": 19.2, "quanta of the guest's vibrations, meV": [47, 47, 47], "relaxation volume, Å³": 10.7, "strain energy of the fixed cell, eV": 0.02, "atoms around the guest (x y z from it, Å)": "Ti 0.97 1.69 -1.35; Ti -1.95 0.00 -1.35; Ti 0.97 -1.69 -1.35; Ti -0.97 1.69 1.35; Ti 1.95 0.00 1.35; Ti -0.97 -1.69 1.35; Si -1.48 2.57 -1.31; Si 2.96 0.00 -1.31; Si -1.48 -2.57 -1.31; Si 1.48 2.57 1.31; Si -2.96 0.00 1.31; Si 1.48 -2.57 1.31"}}, "at the Si vacancy": {"lone vacancy's formation energy, eV": {"r²SCAN": 4.09, "r²SCAN+rVV10": 4.19, "PBEsol": 4.18, "RPBE": 3.74}, "solution energy, with the making of the vacancy, eV": {"from P₂ gas": {"static": {"r²SCAN": -2.09, "r²SCAN+rVV10": -2.27, "PBEsol": -2.23, "RPBE": -1.6}, "with zero-point energies": {"r²SCAN": -2.06, "r²SCAN+rVV10": -2.24, "PBEsol": -2.2, "RPBE": -1.57}}, "from PH₃, leaving H₂": {"static": {"r²SCAN": -1.12, "r²SCAN+rVV10": -1.29, "PBEsol": -1.16, "RPBE": -0.79}, "with zero-point energies": {"r²SCAN": -1.3, "r²SCAN+rVV10": -1.47, "PBEsol": -1.34, "RPBE": -0.97}}}, "binding energy, eV": {"static": {"r²SCAN": 2.88, "r²SCAN+rVV10": 2.94, "PBEsol": 2.77, "RPBE": 2.54}, "with zero-point energies": {"r²SCAN": 2.9, "r²SCAN+rVV10": 2.96, "PBEsol": 2.79, "RPBE": 2.55}}, "agreement": "r²SCAN, r²SCAN+rVV10, PBEsol and RPBE put the static binding energy from 2.54 to 2.94 eV, a spread of 14% of r²SCAN's value.", "log₁₀ of the vacancies per host atom that would trap half of the guests": {"100 °C": {"r²SCAN": -40.2, "r²SCAN+rVV10": -41.0, "PBEsol": -38.7, "RPBE": -35.5}, "400 °C": {"r²SCAN": -22.8, "r²SCAN+rVV10": -23.3, "PBEsol": -22.0, "RPBE": -20.2}, "800 °C": {"r²SCAN": -14.8, "r²SCAN+rVV10": -15.1, "PBEsol": -14.3, "RPBE": -13.1}}, "in r²SCAN": {"form": "The guest is on a site of Si, 0.05 Å from its centre.", "guest's nearest atoms' distances, Å": {"Ti": [2.52, 2.52, 2.61, 2.61, 2.61, 2.61, 2.67, 2.72, 2.72], "Si": [3.11, 3.11]}, "guest's Bader charge, e": -1.94, "guest's Bader volume, Å³": 21.2, "quanta of the guest's vibrations, meV": [31, 38, 44], "relaxation volume, Å³": -2.7, "strain energy of the fixed cell, eV": 0.0, "atoms around the guest (x y z from it, Å)": "Ti 2.36 -0.87 0.00; Ti -0.43 -2.48 0.00; Ti 1.41 1.78 1.27; Ti -2.25 -0.33 1.27; Ti 1.41 1.78 -1.27; Ti -2.25 -0.33 -1.27; Ti -1.33 2.31 0.00; Ti 0.49 -0.86 -2.53; Ti 0.49 -0.86 2.53; Si -0.84 1.45 -2.62; Si -0.84 1.45 2.62"}}, "at the Ti vacancy": {"site": "Ti has 2 kinds of site, and its lowest vacancy found is on the Wyckoff site 4d with or without the guest.", "lone vacancy's formation energy, eV": {"r²SCAN": 2.88, "r²SCAN+rVV10": 2.95, "PBEsol": 2.99, "RPBE": 2.66}, "solution energy, with the making of the vacancy, eV": {"from P₂ gas": {"static": {"r²SCAN": -0.09, "r²SCAN+rVV10": -0.3, "PBEsol": -0.64, "RPBE": 0.13}, "with zero-point energies": {"r²SCAN": -0.06, "r²SCAN+rVV10": -0.27, "PBEsol": -0.61, "RPBE": 0.16}}, "from PH₃, leaving H₂": {"static": {"r²SCAN": 0.88, "r²SCAN+rVV10": 0.67, "PBEsol": 0.43, "RPBE": 0.93}, "with zero-point energies": {"r²SCAN": 0.69, "r²SCAN+rVV10": 0.49, "PBEsol": 0.25, "RPBE": 0.76}}}, "binding energy, eV": {"static": {"r²SCAN": -0.32, "r²SCAN+rVV10": -0.26, "PBEsol": -0.01, "RPBE": -0.27}, "with zero-point energies": {"r²SCAN": -0.3, "r²SCAN+rVV10": -0.25, "PBEsol": 0.0, "RPBE": -0.25}}, "agreement": "r²SCAN, r²SCAN+rVV10, PBEsol and RPBE put the static binding energy from -0.32 to -0.01 eV, a spread of 97% of r²SCAN's value.", "note": "The guest is hardly bound, or repelled, at the places tried near that vacancy, and one further off may bind it more.", "in r²SCAN": {"form": "The guest is on a site of Si, 0.11 Å from its centre. An atom of Si (2.9 Å from the guest) stands on a site of Ti.", "guest's nearest atoms' distances, Å": {"Ti": [2.48, 2.53, 2.56, 2.57, 2.57, 2.65, 2.67, 2.75], "Si": [2.94, 3.06, 3.17]}, "guest's Bader charge, e": -1.83, "guest's Bader volume, Å³": 20.9, "quanta of the guest's vibrations, meV": [30, 37, 42], "relaxation volume, Å³": -5.0, "strain energy of the fixed cell, eV": 0.01, "atoms around the guest (x y z from it, Å)": "Ti -0.39 -2.45 0.05; Ti 2.40 -0.82 0.06; Ti -2.18 -0.26 1.32; Ti 1.44 1.82 -1.10; Ti -2.23 -0.29 -1.23; Ti -1.27 2.33 0.06; Ti 0.53 -0.82 -2.49; Ti 0.53 -0.80 2.57; Si 1.63 2.03 1.36; Si -0.79 1.50 -2.55; Si -0.80 1.49 2.68"}}}, "run_times": ["a perfect crystal, relaxed in r²SCAN in VASP, 4 runs (2 to 16 atoms): 74 to 978 s each on 32 vCPUs (AMD EPYC, Intel Xeon).", "a perfect crystal, relaxed in PBEsol in VASP, 3 runs (2 to 16 atoms): 35 to 605 s each on 32 vCPUs (AMD EPYC).", "a perfect crystal, relaxed in RPBE in VASP, 3 runs (2 to 16 atoms): 33 to 702 s each on 32 vCPUs (AMD EPYC, Intel Xeon).", "a perfect crystal, relaxed in r²SCAN+rVV10 in VASP, 3 runs (2 to 16 atoms): 77 to 1,237 s each on 32 vCPUs (AMD EPYC).", "a reference gas, relaxed in r²SCAN in VASP, with its vibrations, 3 runs (2 to 4 atoms): 186 to 377 s each on 16 vCPUs (AMD EPYC).", "a reference gas, relaxed in PBEsol in VASP, with its vibrations, 3 runs (2 to 4 atoms): 65 to 195 s each on 16 vCPUs (AMD EPYC, Intel Xeon).", "a reference gas, relaxed in RPBE in VASP, with its vibrations, 3 runs (2 to 4 atoms): 90 to 153 s each on 16 vCPUs (AMD EPYC).", "a reference gas, relaxed in r²SCAN+rVV10 in VASP, with its vibrations, 3 runs (2 to 4 atoms): 446 to 859 s each on 16 vCPUs (AMD EPYC).", "single points in r²SCAN and r²SCAN+rVV10 in VASP, with Bader charges by critic2, and r²SCAN's levels on the fine mesh, 10 runs (143 to 145 atoms): 4,247 to 16,076 s each on 32 vCPUs (AMD EPYC, Intel Xeon).", "a PBEsol single point in VASP, on the coarse mesh, 10 runs (143 to 145 atoms): 1,165 to 2,364 s each on 16 vCPUs (AMD EPYC, Intel Xeon).", "a RPBE single point in VASP, on the coarse mesh, 10 runs (143 to 145 atoms): 1,519 to 3,260 s each on 16 vCPUs (AMD EPYC, Intel Xeon).", "a search for forms and paths with the learned potential PET-OMat-S 1.0, which only proposes structures (145 atoms): 1,081 s on 8 vCPUs (AMD EPYC).", "a search for forms and paths with the learned potential PET-MAD-S 1.6, which only proposes structures (145 atoms): 2,526 s on 8 vCPUs (AMD EPYC).", "the choice of the next runs, with any further paths from the learned potential PET-OMat-S 1.0, 14 runs: 2 to 198 s each on 4 vCPUs (AMD EPYC, Intel Xeon).", "a r²SCAN single point in VASP, to screen a proposed structure, 61 runs (143 to 145 atoms): 997 to 2,712 s each on 16 vCPUs (AMD EPYC, Intel Xeon).", "a r²SCAN relaxation in VASP, with the guest's force constants, 3 runs (144 to 145 atoms): 3,853 to 5,207 s each on 32 vCPUs (AMD EPYC).", "a r²SCAN search for a saddle in VASP, with the guest's force constants and a descent to its ends, 7 runs (145 atoms): 5,974 to 19,475 s each on 32 vCPUs (AMD EPYC, Intel Xeon).", "a r²SCAN search for a saddle in VASP, from an elastic band, with the guest's force constants and a descent to its ends, 2 runs (145 atoms): 9,532 to 32,598 s each on 32 vCPUs (AMD EPYC).", "PBEsol single points in VASP, with and without spin, 4 runs (144 to 145 atoms): 3,092 to 5,611 s each on 16 vCPUs (AMD EPYC, Intel Xeon).", "a search for single sites' forms with the learned potential PET-MAD-S 1.6, which only proposes structures, 2 runs (143 atoms): 590 to 651 s each on 4 vCPUs (AMD EPYC).", "a search for single sites' forms with the learned potential PET-OMat-S 1.0, which only proposes structures, 2 runs (143 atoms): 392 to 451 s each on 4 vCPUs (AMD EPYC).", "a r²SCAN relaxation in VASP, 2 runs (143 atoms): 2,136 to 2,304 s each on 32 vCPUs (AMD EPYC).", "a search for the guest's forms at a vacancy with the learned potential PET-OMat-S 1.0, which only proposes structures, 4 runs (144 atoms): 91 to 366 s each on 8 vCPUs (AMD EPYC, Intel Xeon).", "a search for the guest's forms at a vacancy with the learned potential PET-MAD-S 1.6, which only proposes structures, 2 runs (144 atoms): 318 to 489 s each on 8 vCPUs (AMD EPYC)."]}